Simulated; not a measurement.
{"material": "Imm2 SrSi₆N₈(010) on P-1 In₄Sn₃O₁₂(001)", "family": "junctions of semiconductors and insulators", "design": {"substrate": "In4Sn3O12", "film": "SrSi6N8", "fit": 1}, "method": "One abrupt interface between two stoichiometric slabs in vacuum, at 0 K, with the film strained to the substrate. Indices are on the axes of each space group's standard setting. Each crystal was relaxed beforehand in r²SCAN+rVV10 in VASP. The learned potential PET-MAD ranked its faces and endings, and with D3 chose the arrangement, and but for magnetic metals and some other magnets set the film's thinning and inner displacements and each slab's far face, which DFT holds as they are. r²SCAN+rVV10 in our DFT code (PAW, 480 eV, dipole correction) relaxed up to 6 Å on each side of the interface, and the same atoms of each slab alone, for up to three pairs of endings. The values are those of the pair with the highest work of separation less the cost of its two cuts, which is the potential's less what the bare slabs gain in DFT. Band edges are those of the unstrained bulk crystals in HSE06, plus any spin–orbit shift from r²SCAN in VASP, lined up by the atoms' potentials in each slab's middle, and followed to the interface along any field there.", "check_against_measurements": {"summary": "The valence offsets were compared with published measurements on 103 pairs, whatever face was measured, and the conduction offsets on 40, many of them derived from measured gaps. They were 0.91 and 0.93 eV off (root mean square). Half of the valence offsets were within 0.38 eV, but 19 missed by over 1 eV, and the worst by 3.9 eV. Sorted afterwards, those with a face that is said to be made neutral by a partly filled plane, or with a warning of a field, did no better than predicting no change, and those with a gap of over 6 eV were about 1.2 eV off. The work and the dipole are unchecked. About a fifth of the library was added after this comparison: most of its magnets, ordered alloys and semimetals, every crystal of over 24 atoms, and those with Pr, Nd or a noble gas.", "properties": {"valence offset": {"bar": "missed, with a mean error in a change of 0.92 eV, against a bar of 0.35 and 1.76 for predicting no change", "least_change_taken_as_resolved": "0.95 eV"}, "conduction offset": {"bar": "missed, with a mean error in a change of 0.70 eV, against a bar of 0.35 and 1.42 for predicting no change", "least_change_taken_as_resolved": "0.95 eV"}}}, "known_limit": "Our DFT code often warns that a k-mesh, which is shifted off Γ, lacks the crystal's symmetry. For 107 bulk crystals with that warning, the HSE06 gaps were within 0.1 eV of VASP's. Its effect on the slabs is untested.", "warnings": ["Only those faces of In₄Sn₃O₁₂ that have small cells were tried, so it may have one of lower energy.", "In₄Sn₃O₁₂ is an ordered cell, which stands for a crystal whose mixed atoms are usually disordered.", "Nothing tests how far the two crystals would react in time, or whether this interface could be grown. Other faces, endings or oxygen contents can give very different values."], "caution": "Some of these results are doubtful; see the notes after them.", "substrate": {"formula": "In4Sn3O12", "space_group": "P-1", "lattice_lengths_A": [6.178, 6.266, 12.492], "face": "(001)", "cells_in_the_ending": 1, "outer_planes_before_relaxing": "SnO₂, InO at 0.6 Å, O at 1.4 Å, InO at 1.9 Å", "on_the_relaxed_bare_face": "each element's outermost atom lies at a depth of 0.0 Å for O, 0.5 Å for Sn and 1.0 Å for In", "hse06_gap_eV": 2.78, "r2scan_rvv10_gap_without_spin_orbit_coupling_eV": 1.78, "spin_orbit_coupling_included": true, "bare_ionisation_energy_eV": 8.17, "bare_electron_affinity_eV": 5.39}, "film": {"formula": "SrSi6N8", "space_group": "Imm2", "lattice_lengths_A": [7.863, 9.268, 4.807], "face": "(010)", "cells_in_the_ending": 1, "outer_planes_before_relaxing": "N₃, Si₂ at 0.3 Å, Si at 0.7 Å, SrN₂ at 1.8 Å", "on_the_relaxed_bare_face": "each element's outermost atom lies at a depth of 0.0 Å for N, 0.5 Å for Si and 1.6 Å for Sr", "note": "The lattice lengths are the unstrained crystal's, and the bare levels the strained film's.", "hse06_gap_eV": 4.44, "r2scan_rvv10_gap_without_spin_orbit_coupling_eV": 3.67, "spin_orbit_coupling_included": true, "bare_ionisation_energy_eV": 6.86, "bare_electron_affinity_eV": 2.42}, "fit": "2 cells of SrSi₆N₈(010) on 2 of In₄Sn₃O₁₂(001), with [100] along [110], in 76.4 Å² and 272 atoms; the film is strained by +2.6% and −1.5% in the plane and −0.3% along its normal", "values": {"valence_offset_eV": 1.96, "conduction_offset_eV": 3.62, "work_of_separation_J_per_m2": 2.79, "shortest_distance_across_A": 1.65, "interface_dipole_eV": 0.65, "alignment": "staggered (type II), with the lower conduction edge in In₄Sn₃O₁₂ and the higher valence edge in SrSi₆N₈"}, "standard_errors": {}, "definitions": {"valence_offset_eV": "The film's valence edge less the substrate's.", "conduction_offset_eV": "The film's conduction edge less the substrate's.", "work_of_separation_J_per_m2": "The energy to part the interface into two relaxed slabs, with the film still strained.", "shortest_distance_across_A": "The shortest distance between an atom of the substrate and one of the film.", "interface_dipole_eV": "How far joining raises the film's levels against the substrate's, from where a common vacuum level puts them."}, "search": ["the learned potential PET-MAD, with D3's dispersion, relaxed 48 placings of 3 pairs of endings, and has a work of separation of 2.85 J/m² for this one", "In₄Sn₃O₁₂ ends, before relaxing and in one cell of its face, in SnO₂, InO at 0.6 Å, O at 1.4 Å, InO at 1.9 Å", "SrSi₆N₈ ends, before relaxing and in one cell of its face, in N₃, Si₂ at 0.3 Å, Si at 0.7 Å, SrN₂ at 1.8 Å"], "other_endings": ["in the same DFT with In₄Sn₃O₁₂ ending in InO₂, SnO at 0.7 Å, O at 1.5 Å, InO at 1.9 Å, which ranks 0.20 J/m² behind: valence offset +2.34 eV, conduction offset +4.01 eV, dipole +0.94 eV and work of separation 2.72 J/m², with a bare ionisation energy of 8.27 eV for In₄Sn₃O₁₂ and Si–O nearest across (its joined cell's furthest atom, of O, moved 2.17 Å; less sure, for a field in a slab, charge in r²SCAN's own bands, a rearranged joined cell and the start of a reaction or of mixing)", "in the same DFT with In₄Sn₃O₁₂ ending in InO, O at 0.5 Å, SnO at 1.3 Å, InO₂ at 1.9 Å (the cut goes through a plane of InO₂, and leaves it partly filled, with InO), which ranks 0.62 J/m² behind: valence offset +2.23 eV, conduction offset +3.89 eV, dipole +0.58 eV and work of separation 2.29 J/m², with a bare ionisation energy of 8.51 eV for In₄Sn₃O₁₂ and Si–O nearest across (its joined cell's furthest atom, of O, moved 1.75 Å; less sure, for a field in a slab, charge in r²SCAN's own bands and a rearranged joined cell)"], "bonding": "shortest distance across 1.65 Å (Si–O, the film's atom first); contacts within 1.17 times their covalent radii and 0.7 Å of both atoms' shortest: Si–O 5.2 per nm² at 1.65–1.71 Å, N–Sn 2.6 per nm² at 2.03–2.04 Å, N–In 2.6 per nm² at 2.08–2.21 Å", "structure": {"cell_A": [[5.167, 6.184, 0.0], [-7.189, 6.184, 0.0], [0.0, 0.0, 56.0]], "symbols": "O O Sn O In O In O O Sn O O In O O Sn In O O O O In Sn O O In O O Sn O O In O In O Sn O O O O Sn O In O In O O Sn O O In O O Sn In O O O O In Sn O O In O O Sn O O In O In O Sn O O O O Sn O In O In O O Sn O O In O O Sn In O O O O In Sn O O In O O Sn O O In O In O Sn O O O O Sn O In O In O O Sn O O In O O Sn In O O O O In Sn O O In O O Sn O O In O In O Sn O O N N N Si Si Si Sr N N Si Si Si N N N N N N Si Si Si Sr N N Si Si Si N N N N N N Si Si Si Sr N N Si Si Si N N N N N N Si Si Si Sr N N Si Si Si N N N N N N Si Si Si Sr N N Si Si Si N N N N N N Si Si Si Sr N N Si Si Si N N N N N N Si Si Si Sr N N Si Si Si N N N N N N Si Si Si Sr N N Si Si Si N N N", "substrate_atoms": 152, "positions_from_the_learned_potential_A": [[-4.3, 7.82, 7.11], [-6.97, 6.44, 6.98], [-2.45, 7.24, 7.51], [-2.19, 9.36, 7.71], [2.94, 3.55, 8.01], [2.59, 5.56, 8.32], [-5.6, 6.72, 8.55], [1.41, 2.68, 9.11], [-1.89, 7.4, 9.48], [-0.46, 3.22, 9.64], [-0.2, 5.2, 9.88], [-3.47, 9.8, 10.2], [3.41, 5.78, 10.46], [-4.55, 7.0, 10.65], [0.32, 3.02, 11.53], [-4.8, 8.83, 11.52], [0.4, 5.58, 11.96], [2.31, 4.69, 12.17], [-1.66, 6.21, 12.17], [-5.54, 7.51, 13.07], [-3.33, 9.03, 13.07], [-1.44, 8.13, 13.25], [3.76, 4.86, 13.73], [-0.33, 4.61, 13.78], [-2.72, 6.71, 14.54], [-4.57, 7.95, 14.86], [2.43, 3.97, 15.04], [0.27, 2.34, 15.29], [0.49, 4.35, 15.67], [-5.32, 6.32, 16.11], [-2.43, 11.01, 16.18], [-1.69, 6.97, 16.44], [-3.55, 8.16, 16.76], [-3.77, 10.1, 17.53], [1.24, 4.09, 17.59], [-4.7, 6.85, 18.04], [0.48, 1.33, 18.14], [3.3, 6.0, 18.18], [-2.24, 10.14, 19.14], [-4.58, 8.62, 19.18], [0.6, 3.1, 19.28], [0.83, 5.86, 19.73], [4.83, 6.03, 19.79], [-1.57, 7.97, 20.56], [-3.43, 9.17, 20.87], [3.49, 5.13, 21.14], [1.21, 3.63, 21.21], [1.58, 5.61, 21.65], [-4.37, 7.62, 22.03], [-0.35, 5.98, 22.27], [0.46, 2.0, 22.46], [-2.39, 9.42, 22.78], [2.4, 5.34, 23.54], [-2.7, 11.27, 23.59], [-3.68, 8.0, 24.07], [-1.79, 7.1, 24.25], [1.43, 2.44, 24.25], [-3.46, 9.93, 25.18], [-0.23, 5.26, 25.18], [1.67, 4.36, 25.34], [0.68, 1.07, 25.79], [-4.41, 7.02, 25.84], [0.37, 2.93, 26.65], [-2.27, 10.31, 26.86], [-1.63, 6.36, 27.22], [1.99, 4.88, 27.51], [-3.65, 6.77, 27.73], [-3.44, 8.87, 27.95], [-5.72, 7.15, 28.1], [1.59, 3.08, 28.52], [-0.24, 3.99, 29.28], [-6.39, 6.04, 29.79], [-3.68, 7.03, 29.75], [-2.74, 8.78, 29.94], [2.73, 3.73, 30.43], [0.54, 1.65, 30.91], [1.88, 7.82, 7.11], [-0.79, 6.44, 6.98], [3.73, 7.24, 7.51], [-1.18, 3.17, 7.71], [-3.24, 3.55, 8.01], [-3.58, 5.56, 8.32], [0.57, 6.72, 8.55], [0.4, 8.86, 9.11], [-0.88, 1.22, 9.48], [-1.47, 9.4, 9.64], [-1.21, 11.39, 9.88], [-2.46, 3.62, 10.2], [-2.76, 5.78, 10.46], [1.63, 7.0, 10.65], [-0.69, 9.2, 11.53], [1.38, 8.83, 11.52], [-5.78, 5.58, 11.96], [-3.87, 4.69, 12.17], [4.52, 6.21, 12.17], [0.64, 7.51, 13.07], [-2.32, 2.85, 13.07], [-0.43, 1.95, 13.25], [-2.41, 4.86, 13.73], [-1.34, 10.79, 13.78], [3.46, 6.71, 14.54], [1.61, 7.95, 14.86], [-3.75, 3.97, 15.04], [-0.74, 8.52, 15.29], [-0.52, 10.53, 15.67], [0.86, 6.32, 16.11], [-1.42, 4.83, 16.18], [-0.68, 0.78, 16.44], [2.63, 8.16, 16.76], [-2.76, 3.92, 17.53], [0.23, 10.27, 17.59], [1.47, 6.85, 18.04], [-0.53, 7.51, 18.14], [-2.87, 6.0, 18.18], [-1.23, 3.95, 19.14], [1.6, 8.62, 19.18], [-0.41, 9.29, 19.28], [-5.35, 5.86, 19.73], [-1.34, 6.03, 19.79], [-0.55, 1.79, 20.56], [-2.42, 2.99, 20.87], [-2.69, 5.13, 21.14], [0.2, 9.81, 21.21], [-4.6, 5.61, 21.65], [1.81, 7.62, 22.03], [-6.53, 5.98, 22.27], [-0.55, 8.18, 22.46], [-1.38, 3.24, 22.78], [-3.78, 5.34, 23.54], [-1.69, 5.09, 23.59], [2.5, 8.0, 24.07], [-0.78, 0.92, 24.25], [0.42, 8.62, 24.25], [-2.43, 3.76, 25.17], [-1.19, 11.39, 25.12], [-4.47, 4.35, 25.29], [-0.36, 7.27, 25.76], [1.71, 7.07, 25.9], [-0.52, 9.06, 26.7], [-1.35, 4.24, 26.9], [4.42, 6.19, 26.83], [-3.94, 4.82, 27.38], [2.68, 6.78, 27.66], [-2.31, 2.72, 28.03], [0.9, 7.32, 28.6], [0.67, 9.41, 28.58], [-1.38, 10.19, 29.01], [0.29, 5.91, 29.92], [3.81, 6.82, 29.36], [-1.55, 2.58, 29.97], [-3.2, 3.93, 30.34], [-1.27, 6.96, 30.69], [0.59, 1.23, 49.0], [2.58, 3.54, 49.02], [-0.18, 3.92, 48.88], [-5.36, 6.48, 48.49], [-3.5, 8.66, 48.49], [1.1, 2.81, 48.53], [3.81, 5.85, 47.34], [1.15, 5.89, 47.26], [-1.93, 2.29, 47.27], [1.14, 2.78, 46.1], [-3.18, 8.65, 45.75], [-5.28, 6.15, 45.75], [-0.12, 3.87, 45.57], [2.62, 3.43, 45.42], [0.75, 1.21, 45.43], [1.54, 5.84, 44.47], [-1.77, 1.88, 44.49], [4.27, 5.41, 44.36], [2.72, 4.6, 44.13], [-0.37, 0.91, 44.13], [-1.67, 10.51, 43.84], [-4.17, 7.39, 42.65], [0.32, 1.23, 42.65], [2.51, 3.86, 42.65], [-1.67, 10.51, 41.46], [-0.37, 0.91, 41.16], [2.71, 4.6, 41.16], [4.26, 5.41, 40.94], [-1.77, 1.88, 40.81], [1.53, 5.84, 40.82], [0.74, 1.2, 39.86], [2.61, 3.43, 39.87], [-0.11, 3.86, 39.74], [-5.27, 6.15, 39.52], [-3.18, 8.64, 39.52], [1.14, 2.78, 39.22], [3.81, 5.84, 38.03], [1.1, 5.87, 38.03], [-1.87, 2.31, 38.03], [1.14, 2.78, 36.84], [-3.19, 8.64, 36.54], [-5.25, 6.16, 36.56], [-0.12, 3.86, 36.35], [2.59, 3.4, 36.14], [0.71, 1.18, 36.32], [1.51, 5.81, 35.25], [-1.78, 1.86, 35.3], [4.24, 5.4, 35.19], [2.7, 4.58, 34.83], [-0.38, 0.9, 35.0], [-1.66, 10.54, 34.68], [-4.26, 7.37, 33.07], [0.4, 1.25, 33.58], [2.52, 3.91, 33.31], [-1.63, 10.63, 32.35], [-0.4, 1.05, 32.14], [2.75, 4.71, 31.82], [4.32, 5.54, 31.85], [-1.81, 2.03, 31.93], [1.53, 5.9, 31.6], [-3.0, 4.32, 49.0], [-1.01, 6.63, 49.02], [-3.78, 7.01, 48.88], [-1.76, 3.39, 48.49], [0.09, 5.56, 48.49], [-2.49, 5.9, 48.53], [0.22, 8.94, 47.34], [-2.44, 8.98, 47.26], [-5.52, 5.38, 47.27], [-2.45, 5.87, 46.1], [0.42, 5.56, 45.75], [-1.68, 3.06, 45.75], [-3.71, 6.96, 45.57], [-0.98, 6.52, 45.42], [-2.85, 4.3, 45.43], [-2.06, 8.93, 44.47], [-5.36, 4.97, 44.49], [0.68, 8.5, 44.36], [-0.88, 7.7, 44.13], [-3.97, 4.0, 44.13], [1.93, 7.42, 43.84], [-0.57, 4.29, 42.65], [-3.28, 4.32, 42.65], [-1.09, 6.95, 42.65], [1.93, 7.42, 41.46], [-3.97, 4.0, 41.16], [-0.89, 7.69, 41.16], [0.67, 8.5, 40.94], [-5.36, 4.98, 40.81], [-2.06, 8.93, 40.82], [-2.85, 4.29, 39.86], [-0.98, 6.52, 39.87], [-3.71, 6.96, 39.74], [-1.67, 3.06, 39.52], [0.41, 5.55, 39.52], [-2.45, 5.87, 39.22], [0.21, 8.93, 38.03], [-2.49, 8.96, 38.03], [-5.47, 5.41, 38.03], [-2.45, 5.87, 36.84], [0.41, 5.54, 36.55], [-1.68, 3.06, 36.55], [-3.71, 6.96, 36.37], [-0.97, 6.53, 36.23], [-2.81, 4.32, 36.13], [-2.04, 8.95, 35.29], [-5.34, 4.99, 35.28], [0.67, 8.53, 35.14], [-0.89, 7.71, 34.93], [-3.96, 4.04, 34.81], [1.9, 7.4, 34.66], [-0.67, 4.35, 33.6], [-3.31, 4.38, 33.29], [-1.13, 6.92, 33.47], [1.86, 7.43, 32.33], [-4.06, 4.0, 31.8], [-0.96, 7.8, 32.06], [0.6, 8.51, 31.9], [-5.4, 5.05, 31.55], [-2.14, 9.04, 31.86]], "relaxed_positions_A": [[-4.3, 7.82, 7.11], [-6.97, 6.44, 6.98], [-2.45, 7.24, 7.51], [-2.19, 9.36, 7.71], [2.94, 3.55, 8.01], [2.59, 5.56, 8.32], [-5.6, 6.72, 8.55], [1.41, 2.68, 9.11], [-1.89, 7.4, 9.48], [-0.46, 3.22, 9.64], [-0.2, 5.2, 9.88], [-3.47, 9.8, 10.2], [3.41, 5.78, 10.46], [-4.55, 7.0, 10.65], [0.32, 3.02, 11.53], [-4.8, 8.83, 11.52], [0.4, 5.58, 11.96], [2.31, 4.69, 12.17], [-1.66, 6.21, 12.17], [-5.54, 7.51, 13.07], [-3.33, 9.03, 13.07], [-1.44, 8.13, 13.25], [3.76, 4.86, 13.73], [-0.33, 4.61, 13.78], [-2.72, 6.71, 14.54], [-4.57, 7.95, 14.86], [2.43, 3.97, 15.04], [0.27, 2.34, 15.29], [0.49, 4.35, 15.67], [-5.32, 6.32, 16.11], [-2.43, 11.01, 16.18], [-1.69, 6.97, 16.44], [-3.55, 8.16, 16.76], [-3.77, 10.1, 17.53], [1.24, 4.09, 17.59], [-4.7, 6.85, 18.04], [0.48, 1.33, 18.14], [3.3, 6.0, 18.18], [-2.24, 10.14, 19.14], [-4.58, 8.62, 19.18], [0.6, 3.1, 19.28], [0.83, 5.86, 19.73], [4.83, 6.03, 19.79], [-1.57, 7.97, 20.56], [-3.43, 9.17, 20.87], [3.49, 5.13, 21.14], [1.21, 3.63, 21.21], [1.58, 5.61, 21.65], [-4.37, 7.62, 22.03], [-0.35, 5.98, 22.27], [0.46, 2.0, 22.46], [-2.39, 9.42, 22.78], [2.4, 5.34, 23.54], [-2.7, 11.27, 23.59], [-3.68, 8.0, 24.07], [-1.79, 7.1, 24.25], [1.43, 2.44, 24.25], [-3.46, 9.92, 25.17], [-0.23, 5.26, 25.15], [1.67, 4.35, 25.36], [0.68, 1.06, 25.82], [-4.41, 6.99, 25.82], [0.36, 2.93, 26.63], [-2.29, 10.3, 26.88], [-1.65, 6.34, 27.19], [1.99, 4.85, 27.48], [-3.67, 6.75, 27.71], [-3.46, 8.84, 27.93], [-5.75, 7.13, 28.05], [1.57, 3.07, 28.55], [-0.28, 4.01, 29.21], [-6.37, 6.04, 29.78], [-3.74, 7.01, 29.72], [-2.77, 8.76, 29.94], [2.72, 3.73, 30.4], [0.49, 1.67, 30.84], [1.88, 7.82, 7.11], [-0.79, 6.44, 6.98], [3.73, 7.24, 7.51], [-1.18, 3.17, 7.71], [-3.24, 3.55, 8.01], [-3.58, 5.56, 8.32], [0.57, 6.72, 8.55], [0.4, 8.86, 9.11], [-0.88, 1.22, 9.48], [-1.47, 9.4, 9.64], [-1.21, 11.39, 9.88], [-2.46, 3.62, 10.2], [-2.76, 5.78, 10.46], [1.63, 7.0, 10.65], [-0.69, 9.2, 11.53], [1.38, 8.83, 11.52], [-5.78, 5.58, 11.96], [-3.87, 4.69, 12.17], [4.52, 6.21, 12.17], [0.64, 7.51, 13.07], [-2.32, 2.85, 13.07], [-0.43, 1.95, 13.25], [-2.41, 4.86, 13.73], [-1.34, 10.79, 13.78], [3.46, 6.71, 14.54], [1.61, 7.95, 14.86], [-3.75, 3.97, 15.04], [-0.74, 8.52, 15.29], [-0.52, 10.53, 15.67], [0.86, 6.32, 16.11], [-1.42, 4.83, 16.18], [-0.68, 0.78, 16.44], [2.63, 8.16, 16.76], [-2.76, 3.92, 17.53], [0.23, 10.27, 17.59], [1.47, 6.85, 18.04], [-0.53, 7.51, 18.14], [-2.87, 6.0, 18.18], [-1.23, 3.95, 19.14], [1.6, 8.62, 19.18], [-0.41, 9.29, 19.28], [-5.35, 5.86, 19.73], [-1.34, 6.03, 19.79], [-0.55, 1.79, 20.56], [-2.42, 2.99, 20.87], [-2.69, 5.13, 21.14], [0.2, 9.81, 21.21], [-4.6, 5.61, 21.65], [1.81, 7.62, 22.03], [-6.53, 5.98, 22.27], [-0.55, 8.18, 22.46], [-1.38, 3.24, 22.78], [-3.78, 5.34, 23.54], [-1.69, 5.09, 23.59], [2.5, 8.0, 24.07], [-0.78, 0.92, 24.25], [0.42, 8.62, 24.25], [-2.42, 3.76, 25.16], [-1.19, 11.39, 25.09], [-4.48, 4.35, 25.32], [-0.35, 7.26, 25.78], [1.71, 7.05, 25.87], [-0.53, 9.06, 26.68], [-1.35, 4.22, 26.92], [4.38, 6.17, 26.79], [-3.97, 4.81, 27.39], [2.66, 6.77, 27.66], [-2.33, 2.7, 28.0], [0.85, 7.3, 28.54], [0.64, 9.4, 28.62], [-1.41, 10.18, 28.98], [0.26, 5.92, 29.92], [3.78, 6.81, 29.32], [-1.56, 2.57, 29.94], [-3.2, 3.92, 30.31], [-1.3, 6.99, 30.65], [0.59, 1.23, 48.99], [2.58, 3.55, 49.02], [-0.18, 3.92, 48.88], [-5.36, 6.49, 48.49], [-3.5, 8.66, 48.49], [1.1, 2.81, 48.53], [3.81, 5.86, 47.34], [1.15, 5.9, 47.26], [-1.93, 2.3, 47.26], [1.14, 2.79, 46.1], [-3.17, 8.65, 45.75], [-5.28, 6.16, 45.75], [-0.12, 3.88, 45.56], [2.62, 3.44, 45.42], [0.75, 1.21, 45.43], [1.54, 5.85, 44.47], [-1.77, 1.89, 44.49], [4.27, 5.42, 44.36], [2.72, 4.61, 44.13], [-0.37, 0.91, 44.13], [-1.67, 10.52, 43.83], [-4.17, 7.39, 42.65], [0.32, 1.24, 42.65], [2.51, 3.87, 42.65], [-1.67, 10.52, 41.46], [-0.37, 0.92, 41.16], [2.71, 4.61, 41.16], [4.26, 5.42, 40.93], [-1.77, 1.89, 40.81], [1.53, 5.85, 40.82], [0.74, 1.21, 39.86], [2.61, 3.44, 39.87], [-0.11, 3.87, 39.74], [-5.27, 6.16, 39.52], [-3.18, 8.65, 39.52], [1.14, 2.79, 39.22], [3.81, 5.85, 38.03], [1.1, 5.88, 38.03], [-1.87, 2.32, 38.03], [1.14, 2.79, 36.84], [-3.19, 8.65, 36.53], [-5.25, 6.16, 36.56], [-0.12, 3.87, 36.33], [2.59, 3.4, 36.11], [0.72, 1.19, 36.29], [1.52, 5.82, 35.24], [-1.78, 1.88, 35.28], [4.25, 5.41, 35.16], [2.69, 4.59, 34.82], [-0.37, 0.91, 34.97], [-1.65, 10.54, 34.66], [-4.22, 7.41, 33.27], [0.4, 1.27, 33.54], [2.52, 3.92, 33.29], [-1.64, 10.64, 32.34], [-0.41, 1.06, 32.11], [2.74, 4.72, 31.8], [4.32, 5.55, 31.8], [-1.82, 2.04, 31.9], [1.52, 5.9, 31.57], [-3.0, 4.32, 48.99], [-1.01, 6.64, 49.02], [-3.78, 7.01, 48.88], [-1.76, 3.39, 48.49], [0.09, 5.57, 48.49], [-2.49, 5.91, 48.53], [0.22, 8.95, 47.34], [-2.44, 8.99, 47.26], [-5.52, 5.39, 47.26], [-2.45, 5.88, 46.1], [0.42, 5.56, 45.75], [-1.68, 3.06, 45.75], [-3.71, 6.97, 45.56], [-0.98, 6.53, 45.42], [-2.85, 4.3, 45.43], [-2.05, 8.94, 44.47], [-5.36, 4.98, 44.49], [0.68, 8.51, 44.36], [-0.88, 7.7, 44.13], [-3.97, 4.0, 44.13], [1.93, 7.42, 43.83], [-0.57, 4.3, 42.65], [-3.28, 4.33, 42.65], [-1.09, 6.96, 42.65], [1.93, 7.42, 41.46], [-3.97, 4.01, 41.16], [-0.89, 7.7, 41.16], [0.67, 8.51, 40.93], [-5.36, 4.98, 40.81], [-2.06, 8.94, 40.82], [-2.85, 4.3, 39.86], [-0.98, 6.53, 39.87], [-3.71, 6.96, 39.74], [-1.67, 3.07, 39.52], [0.41, 5.56, 39.52], [-2.45, 5.88, 39.22], [0.21, 8.94, 38.03], [-2.49, 8.97, 38.03], [-5.47, 5.41, 38.03], [-2.45, 5.88, 36.84], [0.41, 5.55, 36.55], [-1.68, 3.07, 36.54], [-3.7, 6.97, 36.33], [-0.97, 6.54, 36.21], [-2.81, 4.32, 36.11], [-2.04, 8.95, 35.26], [-5.34, 5.0, 35.27], [0.67, 8.53, 35.11], [-0.89, 7.71, 34.92], [-3.96, 4.04, 34.8], [1.91, 7.41, 34.64], [-0.7, 4.33, 33.57], [-3.32, 4.39, 33.27], [-1.15, 6.92, 33.45], [1.85, 7.44, 32.32], [-4.06, 4.01, 31.78], [-0.97, 7.81, 32.04], [0.59, 8.51, 31.85], [-5.41, 5.05, 31.51], [-2.16, 9.05, 31.85]], "largest_force_eV_per_A": 0.034}, "notes_on_the_results": {"warnings": ["The slab of SrSi₆N₈ carries a field, by which its levels are put 0.12 eV higher at the interface than in its middle. The values are less sure for that.", "The joined cell has rearranged, moving an atom of O in In₄Sn₃O₁₂ by 1.6 Å, and another search could end elsewhere."]}, "run_times": ["structure search with the learned potential PET-MAD and D3 (272 atoms): 1,506 s on 16 vCPUs (AMD EPYC).", "r²SCAN+rVV10 potentials and edges of a bulk crystal in our DFT code, 2 runs (15 to 38 atoms): 14 to 15 s each on 16 vCPUs (AMD EPYC, Intel Xeon).", "HSE06 band edges of a bulk crystal in our DFT code (38 atoms): 17 s on 60 vCPUs (AMD EPYC).", "HSE06 band edges of a bulk crystal in our DFT code (15 atoms): 12 s on 16 vCPUs (AMD EPYC).", "r²SCAN+rVV10 relaxation of a slab in our DFT code, 7 runs (120 to 272 atoms): 109 to 865 s each on 16 vCPUs (Intel Xeon).", "r²SCAN+rVV10 single point of a slab in our DFT code, 7 runs (120 to 272 atoms): 35 to 378 s each on 16 vCPUs (AMD EPYC, Intel Xeon)."]}